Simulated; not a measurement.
{"series": "Pairs of Hf on a site of Al with a defect on a site of O in α-Al2O3, at the charge +1", "what_changes": "the partner", "about": "These values are gathered from the members' own records, and the series may have further members that aren't given here. A pair of members is compared in the methods that have both. The methods disagree on it if two put it in opposite orders, each by more than any stated margin, and it's otherwise too close to tell if one is within that margin. Signs are counted likewise. A percentage is null where the mean size is within the margin. Agreement between methods doesn't show that they're right.", "quantities": [{"quantity": "the relaxation volume with the Fermi level tied to the conduction band's edge, in Å³", "methods_and_checks": ["Plane-wave PAW DFT, from supercells' stresses, with each method on its own lattice. Against measurements, and as a share of their mean size, HSE06 missed the volumes of 12 dopants in Si, Ge, GaAs and diamond by 20% on average, the pressure shifts of 16 levels in Si, Ge, GaAs and InP by 19%, and the traceless dipoles of 6 defects in Si and diamond by 26%, with every clear sign right. Most of those levels' shifts are largely the band's own. No other host was checked, and so no oxide or nitride."], "members": [{"member": "C on a site of O", "HSE06": 23.2, "DD-r²SCAN": 22.9, "r²SCAN": 23.0}, {"member": "Cl on a site of O", "HSE06": 30.2, "DD-r²SCAN": 29.9, "r²SCAN": 30.1}, {"member": "F on a site of O", "HSE06": 22.0, "DD-r²SCAN": 21.3, "r²SCAN": 21.8}, {"member": "N on a site of O", "HSE06": 20.5, "DD-r²SCAN": 20.3, "r²SCAN": 20.2}, {"member": "a vacancy of O", "HSE06": 14.8, "DD-r²SCAN": 14.5, "r²SCAN": 14.4}], "agreement": {"margin": 0.7, "all methods": {"on_each_member's_sign": {"agree": 5, "disagree": 0}, "on_each_pair's_order": {"agree": 10, "disagree": 0}}, "DD-r²SCAN against HSE06": {"on_each_member's_sign": {"agree": 5, "disagree": 0}, "on_each_pair's_order": {"agree": 10, "disagree": 0}, "mean_difference": -0.36, "mean_absolute_difference_as_percent_of_the_mean_size": 1.6, "mean_absolute_difference_in_changes_between_members_as_percent_of_their_mean_size": 3.0}, "r²SCAN against HSE06": {"on_each_member's_sign": {"agree": 5, "disagree": 0}, "on_each_pair's_order": {"agree": 10, "disagree": 0}, "mean_difference": -0.24, "mean_absolute_difference_as_percent_of_the_mean_size": 1.1, "mean_absolute_difference_in_changes_between_members_as_percent_of_their_mean_size": 2.1}}}]}